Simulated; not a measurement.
{"series": "Wet etching by HO₂⁻, keeping its O–O bond, with 3 further water molecules: Si–NHSiH₃, with OH or F on the centre", "what_changes": "the number of F groups on the centre", "about": "These values are gathered from the members' own records, and the series may have further members that aren't given here. A pair of members is compared in the methods that have both. The methods disagree on it if two put it in opposite orders, each by more than any stated margin, and it's otherwise too close to tell if one is within that margin. Signs are counted likewise. A percentage is null where the mean size is within the margin. Agreement between methods doesn't show that they're right.", "quantities": [{"quantity": "the free-energy barrier at 25 °C, in kJ/mol, as the largest rise from the separate reactants, their complex or an intermediate", "methods_and_checks": ["Each cluster is a free molecule, whose name gives the bond that breaks after a dash, or as atoms 1 and 2 of its SMILES, and one step's rate isn't a film's etch rate. The functionals' values are def2-TZVPD single points by PySCF 2.15.1, in SMD water unless another continuum is named, on B3LYP-D4's structures, which a learned potential proposed, and with B3LYP-D4's vibrations. Any CCSD(T) is Psi4 1.11's DLPNO, with MP2's correction to the basis limit and ωB97M-V's solvation. The separate reactants are the cluster alone, and the etchant with its waters, each at 1 mol/L but for water, which is pure. Every method's barrier is along the path whose top is the lowest found by ωB97M-V, though it may start from a minimum beside that path, and every method's highest free energy is on that same path, which needn't be the lowest by the other methods. These calculations missed their check against measurements. ωB97M-V's barriers are 13 kJ/mol (17%) off on average for molecules in water, and order 49 of 53 clearly different pairs rightly, but its differences are about as far off as the measured ones are large. Against films' etch rates it's 27 kJ/mol (30%) off for Si, Ge and their compounds, and 44 (54%) too low for metals' oxides. It orders only 24 of 35 clear pairs of films rightly, and wrongly makes nitride faster than silica in dilute HF, and Ge slower than Si in H₂O₂."], "members": [{"member": "Si(OH)₃–NHSiH₃", "note": "Associative.", "ωB97M-V": 52.3, "PBE0-D3(BJ)": 52.5, "r²SCAN-D4": 45.4, "LC-ωPBE-D3(BJ)": 54.5, "CCSD(T)": 55.4, "ωB97M-V in C-PCM": 55.4}, {"member": "Si(OH)₂F–NHSiH₃", "note": "Associative.", "ωB97M-V": 37.8, "PBE0-D3(BJ)": 47.0, "r²SCAN-D4": 33.1, "LC-ωPBE-D3(BJ)": 44.6, "CCSD(T)": 41.9, "ωB97M-V in C-PCM": 35.6}, {"member": "Si(OH)F₂–NHSiH₃", "note": "Associative. Its record lists a doubt.", "ωB97M-V": 46.0, "PBE0-D3(BJ)": 46.0, "r²SCAN-D4": 39.3, "LC-ωPBE-D3(BJ)": 45.3, "CCSD(T)": 49.0, "ωB97M-V in C-PCM": 44.3}], "agreement": {"margin": 4.0, "all methods": {"on_each_member's_sign": {"agree": 3, "disagree": 0}, "on_each_pair's_order": {"agree": 2, "disagree": 0, "too_close_to_tell": 1}}, "PBE0-D3(BJ) against ωB97M-V": {"on_each_member's_sign": {"agree": 3, "disagree": 0}, "on_each_pair's_order": {"agree": 2, "disagree": 0, "too_close_to_tell": 1}, "mean_difference": 3.13, "mean_absolute_difference_as_percent_of_the_mean_size": 6.9, "mean_absolute_difference_in_changes_between_members_as_percent_of_their_mean_size": 63.4}, "r²SCAN-D4 against ωB97M-V": {"on_each_member's_sign": {"agree": 3, "disagree": 0}, "on_each_pair's_order": {"agree": 3, "disagree": 0}, "mean_difference": -6.1, "mean_absolute_difference_as_percent_of_the_mean_size": 13.4, "mean_absolute_difference_in_changes_between_members_as_percent_of_their_mean_size": 15.2}, "LC-ωPBE-D3(BJ) against ωB97M-V": {"on_each_member's_sign": {"agree": 3, "disagree": 0}, "on_each_pair's_order": {"agree": 2, "disagree": 0, "too_close_to_tell": 1}, "mean_difference": 2.77, "mean_absolute_difference_as_percent_of_the_mean_size": 7.1, "mean_absolute_difference_in_changes_between_members_as_percent_of_their_mean_size": 51.7}, "CCSD(T) against ωB97M-V": {"on_each_member's_sign": {"agree": 3, "disagree": 0}, "on_each_pair's_order": {"agree": 3, "disagree": 0}, "mean_difference": 3.4, "mean_absolute_difference_as_percent_of_the_mean_size": 7.5, "mean_absolute_difference_in_changes_between_members_as_percent_of_their_mean_size": 7.6}, "ωB97M-V in C-PCM against ωB97M-V": {"on_each_member's_sign": {"agree": 3, "disagree": 0}, "on_each_pair's_order": {"agree": 3, "disagree": 0}, "mean_difference": -0.267, "mean_absolute_difference_as_percent_of_the_mean_size": 5.1, "mean_absolute_difference_in_changes_between_members_as_percent_of_their_mean_size": 36.6}}}, {"quantity": "the path's highest free energy above the separate reactants at 25 °C, in kJ/mol", "methods_and_checks": ["Each cluster is a free molecule, whose name gives the bond that breaks after a dash, or as atoms 1 and 2 of its SMILES, and one step's rate isn't a film's etch rate. The functionals' values are def2-TZVPD single points by PySCF 2.15.1, in SMD water unless another continuum is named, on B3LYP-D4's structures, which a learned potential proposed, and with B3LYP-D4's vibrations. Any CCSD(T) is Psi4 1.11's DLPNO, with MP2's correction to the basis limit and ωB97M-V's solvation. The separate reactants are the cluster alone, and the etchant with its waters, each at 1 mol/L but for water, which is pure. Every method's barrier is along the path whose top is the lowest found by ωB97M-V, though it may start from a minimum beside that path, and every method's highest free energy is on that same path, which needn't be the lowest by the other methods. These calculations missed their check against measurements. ωB97M-V's barriers are 13 kJ/mol (17%) off on average for molecules in water, and order 49 of 53 clearly different pairs rightly, but its differences are about as far off as the measured ones are large. Against films' etch rates it's 27 kJ/mol (30%) off for Si, Ge and their compounds, and 44 (54%) too low for metals' oxides. It orders only 24 of 35 clear pairs of films rightly, and wrongly makes nitride faster than silica in dilute HF, and Ge slower than Si in H₂O₂."], "members": [{"member": "Si(OH)₃–NHSiH₃", "ωB97M-V": 52.3, "PBE0-D3(BJ)": 47.2, "r²SCAN-D4": 38.2, "LC-ωPBE-D3(BJ)": 54.5, "CCSD(T)": 55.4, "ωB97M-V in C-PCM": 50.7}, {"member": "Si(OH)₂F–NHSiH₃", "ωB97M-V": 30.4, "PBE0-D3(BJ)": 34.5, "r²SCAN-D4": 20.4, "LC-ωPBE-D3(BJ)": 39.7, "CCSD(T)": 36.4, "ωB97M-V in C-PCM": 23.3}, {"member": "Si(OH)F₂–NHSiH₃", "ωB97M-V": 27.7, "PBE0-D3(BJ)": 27.9, "r²SCAN-D4": 19.9, "LC-ωPBE-D3(BJ)": 33.9, "CCSD(T)": 34.7, "ωB97M-V in C-PCM": 24.2}], "agreement": {"margin": 4.0, "all methods": {"on_each_member's_sign": {"agree": 3, "disagree": 0}, "on_each_pair's_order": {"agree": 2, "disagree": 0, "too_close_to_tell": 1}}, "PBE0-D3(BJ) against ωB97M-V": {"on_each_member's_sign": {"agree": 3, "disagree": 0}, "on_each_pair's_order": {"agree": 2, "disagree": 0, "too_close_to_tell": 1}, "mean_difference": -0.267, "mean_absolute_difference_as_percent_of_the_mean_size": 8.5, "mean_absolute_difference_in_changes_between_members_as_percent_of_their_mean_size": 37.4}, "r²SCAN-D4 against ωB97M-V": {"on_each_member's_sign": {"agree": 3, "disagree": 0}, "on_each_pair's_order": {"agree": 2, "disagree": 0, "too_close_to_tell": 1}, "mean_difference": -10.6, "mean_absolute_difference_as_percent_of_the_mean_size": 28.9, "mean_absolute_difference_in_changes_between_members_as_percent_of_their_mean_size": 25.6}, "LC-ωPBE-D3(BJ) against ωB97M-V": {"on_each_member's_sign": {"agree": 3, "disagree": 0}, "on_each_pair's_order": {"agree": 2, "disagree": 0, "too_close_to_tell": 1}, "mean_difference": 5.9, "mean_absolute_difference_as_percent_of_the_mean_size": 16.0, "mean_absolute_difference_in_changes_between_members_as_percent_of_their_mean_size": 28.9}, "CCSD(T) against ωB97M-V": {"on_each_member's_sign": {"agree": 3, "disagree": 0}, "on_each_pair's_order": {"agree": 2, "disagree": 0, "too_close_to_tell": 1}, "mean_difference": 5.37, "mean_absolute_difference_as_percent_of_the_mean_size": 14.6, "mean_absolute_difference_in_changes_between_members_as_percent_of_their_mean_size": 15.9}, "ωB97M-V in C-PCM against ωB97M-V": {"on_each_member's_sign": {"agree": 3, "disagree": 0}, "on_each_pair's_order": {"agree": 2, "disagree": 0, "too_close_to_tell": 1}, "mean_difference": -4.07, "mean_absolute_difference_as_percent_of_the_mean_size": 11.1, "mean_absolute_difference_in_changes_between_members_as_percent_of_their_mean_size": 22.4}}}]}